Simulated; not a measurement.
{"reaction": "Ti(N(CH3)2)4 + Al(C2H5)3 → Ti(N(CH3)2)3(C2H5) + Al(N(CH3)2)(C2H5)2", "what": "Exchange of ligands in the gas: N(CH3)2 on Ti changes places with C2H5 on the Al of Al(C2H5)3.", "about": "One reaction of two uncharged molecules in the gas. The first is a precursor for atomic layer or chemical vapour deposition, a fragment of one or the product of its earlier exchanges, and the other a co-reactant, etchant, by-product or radical that it may meet. Such reactions run where doses overlap, and are only analogues of those on a surface. The reaction was listed by rule, so the same pair may react faster in another way, and its molecules may never have been made. Each is taken as a monomer, though some, such as BH3 and many of Al's, dimerise. Formulas show which atoms are joined, and no multiple bonds.", "method": {"program": "PySCF 2.15.1, in Gaussian basis sets with density fitting. Elements beyond Kr have scalar-relativistic core potentials, and lighter ones no relativity.", "search": "The learned potential OrbMol-v2 searched each molecule's shapes, conformers and spins. It sought the path from random guesses with the bonds half made, and by drawing the free molecules together, and followed each saddle down on both sides. Isomers of one complex are taken to interconvert freely.", "structures": "The lowest few forms of each molecule and the lowest path's saddles were relaxed in ωB97X-D3(BJ), in def2-TZVP with def2-SVP on C and H. So were that path's intermediates, and the reactants' complex and the deepest one where the potential binds them by over 34 kJ/mol, in one whole spin. That functional also gave the harmonic vibrations (by finite differences), the dipoles, the Mayer bond orders and the Hirshfeld charges, whose free atoms are spherical, spin-restricted Hartree–Fock ones.", "energies": "Single points on those structures in def2-TZVPD, with no counterpoise correction. ωB97M-V is the main method, and each molecule has the spin that is lowest in it. Open shells are unrestricted, and so is a singlet saddle, pair's complex or molecule with a partly filled d shell, where ωB97X-D3(BJ) finds that lower. Those states were tested for stability only in that functional, from which the others start. The d⁰ molecules of Cr, Ru and Os were tested too, unless a doubt says otherwise, but are taken as open shells only where all four functionals prefer that by 8 kJ/mol or more, since exact exchange favours it. Other singlet molecules are restricted and untested. r²SCAN has no exact exchange, and usually puts barriers too low. Spin–orbit coupling is left out, but for the levels of free O, OH and halogen atoms, which are from separate first-order PBE0 runs in our DFT code.", "thermal_terms": "Ideal gases at 1 bar, of rigid rotors with unscaled harmonic vibrations, each in one conformer. The entropy of modes under about 100 cm⁻¹ is damped by Grimme's formula. All the methods share these terms."}, "known_errors": ["Against measurements on small molecules, ωB97M-V missed three of our five marks. Its reaction enthalpies are off by 7 kJ/mol on average (8%) in 27 cases with no transition metal, which passed, and by 20 (24%) in 14 with one, which missed. Its 16 rates of abstraction are off threefold on average, which passed. Its 12 other rates are off twentyfold, and their changes between like cases by 106%, which missed. The worst are its only two of transition metals: Ti(NMe2)4 with NH3 is ten million times too slow, for no known reason, and Fe(CO)4 with H2, which changes spin, 20,000 times too fast. Its 20 activation energies are off by 7 kJ/mol (42%), which missed. In that order CCSD(T), which lacks that Ti case, is off by 6%, 16%, elevenfold, eightfold and 21%. Four more cases have no calculated rate. Nearly all the rates are of silanes and germanes, and none is of Mo, W, Ru, Rh or Ir, nor of an exchange between centres, a silylation, an addition to an oxo or a transfer of O.", "In 47 random cases with a rate, most of them small, a separate search from other random starts gave one over ten times higher in 1 (2%), by 300,000 times, and over ten times lower in 2.", "DFT refines only the potential's lowest saddle for a stage, unless that fails. "], "molecules": {"Ti(N(CH3)2)4": {"spin": "singlet", "reacting_bonds": ["Ti–N 1.90 Å, order 0.96"], "dipole_D": 0.0, "symmetry_number": 2}, "Al(C2H5)3": {"spin": "singlet", "reacting_bonds": ["Al–C 1.96 Å, order 1.03"], "charges_e": ["Al +0.57"], "dipole_D": 0.0, "symmetry_number": 3}, "Ti(N(CH3)2)3(C2H5)": {"spin": "singlet", "reacting_bonds": ["Ti–C 2.11 Å, order 1.04"], "dipole_D": 1.23, "symmetry_number": 1}, "Al(N(CH3)2)(C2H5)2": {"spin": "singlet", "reacting_bonds": ["Al–N 1.78 Å, order 1.15"], "charges_e": ["Al +0.55"], "dipole_D": 0.29, "symmetry_number": 1}}, "reaction_enthalpy_at_298_K_kJ_mol": {"ωB97M-V": 2.0, "PW6B95-D3(BJ)": 1.6, "PBE0-D3(BJ)": 7.8, "r²SCAN-D4": 7.3, "range": "6.2 kJ/mol, of values near zero", "signs": "too near zero to tell"}, "of_which_zero_point_kJ_mol": 4.6, "reaction_entropy_at_298_K_J_mol_K": 7.2, "ωB97M-V_reaction_free_energy_at_1_bar_kJ_mol": {"100 °C": -1.4, "200 °C": -3.3, "300 °C": -5.3, "400 °C": -7.4}, "paths": [{"whole_spin": "singlet", "tries": 284, "path": "The lowest found, which DFT didn't confirm whole, so it has no rate. A lower one may exist.", "stages": [{"no_saddle_in_DFT": "The potential has one between the reactants' complex and the products' complex. Its run crashed, or ran out of time or memory."}], "lowest_complexes_found": [{"what": "the products' complex", "enthalpy_over_the_free_reactants_at_298_K_kJ_mol": {"ωB97M-V": -123.4, "PW6B95-D3(BJ)": -122.9, "PBE0-D3(BJ)": -109.7, "r²SCAN-D4": -107.0, "range": "16.4 kJ/mol, 14% of their mean size", "signs": "agree"}, "entropy_at_298_K_J_mol_K": -257.0, "parting": ["Ti–N 2.30 Å, order 0.38", "Al–C 4.13 Å, order 0.00"], "forming": ["Ti–C 2.12 Å, order 1.15", "Al–N 1.92 Å, order 0.63"], "other_bonds_between_the_two": ["Ti–H 2.67 Å, order 0.13", "N–Al 1.92 Å, order 0.59"], "charge_on_the_first_reactants_atoms_e": 0.2}, {"what": "the reactants' complex", "enthalpy_over_the_free_reactants_at_298_K_kJ_mol": {"ωB97M-V": -106.1, "PW6B95-D3(BJ)": -111.7, "PBE0-D3(BJ)": -98.3, "r²SCAN-D4": -98.5, "range": "13.4 kJ/mol, 13% of their mean size", "signs": "agree"}, "entropy_at_298_K_J_mol_K": -240.4, "parting": ["Ti–N 2.07 Å, order 0.61", "Al–C 2.00 Å, order 1.04"], "forming": ["Ti–C 3.70 Å, order 0.05", "Al–N 2.02 Å, order 0.44"], "charge_on_the_first_reactants_atoms_e": 0.36}]}], "run_times": ["search over shapes, conformers and spins, with the learned potential OrbMol-v2, 2 runs (35 to 37 atoms): 112 to 115 s each on 16 vCPUs (Intel Xeon).", "ωB97X-D3(BJ) relaxations and vibrations, and single points in four functionals, in PySCF, 2 runs (35 to 37 atoms): 5,053 to 5,897 s each on 16 vCPUs (AMD EPYC, Intel Xeon).", "search over shapes, conformers and spins, with the learned potential OrbMol-v2, 2 runs (22 to 24 atoms): 98 to 120 s each on 4 vCPUs (AMD EPYC).", "ωB97X-D3(BJ) relaxations and vibrations, and single points in four functionals, in PySCF, 2 runs (22 to 24 atoms): 856 to 1,207 s each on 8 vCPUs (AMD EPYC, Intel Xeon).", "search for a reaction's path, with the learned potential OrbMol-v2 (59 atoms): 6,996 s on 16 vCPUs (AMD EPYC).", "a saddle search in PySCF, with no result as it passed its time limit: 60,004 s on 32 vCPUs (Intel Xeon).", "a saddle search in PySCF, with no result as it passed its time limit: 60,004 s on 60 vCPUs (Intel Xeon).", "ωB97X-D3(BJ) relaxation of a complex, its vibrations, and single points in four functionals, in PySCF, 2 runs (59 atoms): 23,597 to 33,523 s each on 32 vCPUs (AMD EPYC).", "search for a reaction's path, with the learned potential OrbMol-v2 (59 atoms): 6,682 s on 32 vCPUs (AMD EPYC)."]}